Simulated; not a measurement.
{"title": "Bi (adatom) + Ge (top layer) → Bi (top layer) + Ge (adatom), on Ge(001)-2×1", "sort": "incorporation of an adatom", "process": "epitaxy on Ge from the vapour, or its doping, pretreatment or contamination", "equation": "Bi (adatom) + Ge (top layer) → Bi (top layer) + Ge (adatom)", "surface": "Ge(001)-2×1: rows of dimers, eight to a cell. It is clean.", "series": [{"series": "incorporation of an adatom, as the dopant changes (crystal: Ge; face: (001)-2×1; cover: none)", "what_changes": "the dopant", "here": "Bi"}, {"series": "incorporation of an adatom, as the crystal changes (dopant: Bi; face: (001)-2×1; cover: none)", "what_changes": "the crystal", "here": "Ge"}], "method": {"slab": "The slab has 7 atomic layers, and was built at the bulk's r²SCAN+rVV10 lattice constants. Its lowest two layers are held, as is the underside's ending of H. The top's reconstruction and cover were chosen, and weren't tested against others. For this record DFT relaxed all but the 64 held atoms of the slab's 145 (BiGe₁₁₂H₃₂), in a periodic cell of 16.00 by 16.00 Å at 90° (2.56 nm²) that is 25 Å high.", "dft": "Plane-wave PAW DFT in our DFT code, with a cutoff of 510 eV (around which the plane waves fade out), the single k-point (0.25, 0.25), Gaussian smearing of 0.02 eV and a dipole correction. Structures were converged on r²SCAN+rVV10's own forces, to 0.03 eV/Å unless a doubt says otherwise, by our optimiser, in which a learned potential only chooses the next point. Each energy is then a single point with a search for lower electronic states, magnetic ones included. The values in HSE06-D3(BJ), rev-vdW-DF2 and RPBE are such single points on r²SCAN+rVV10's structures, and not those methods' own minima or saddles. RPBE has no dispersion term, so can put a state that dispersion binds, as it does a large adsorbed molecule, far too high.", "search": "Where a state's sites or forms were searched, that was done with the potential PET-MAD (PET-MAD-S 1.6, learned from r²SCAN without spin), with D3(BJ) added. DFT relaxed the lowest few, and its lowest is given, passing over any that were seen to have split or swapped atoms. A lower form may exist.", "warnings": "The optimiser's points go through the program's interface for dynamics, which can warn of a trajectory's energy whenever the search jumps to an unrelated structure. A real change of electronic state at a given structure shows against its single point, and is then listed as a doubt."}, "known_errors": ["This sort of energy hasn't been checked against measurements.", "On our structures, mostly of non-metals, VASP's single points repeated 133 of r²SCAN+rVV10's barriers to 0.008 eV on average (1% of their mean size), and 159 reaction energies to 0.012 eV (1%). A finer k-mesh moved such values by under 0.01 eV on average (under 1%), and by 0.17 eV at most.", "Energies are electronic ones, extrapolated to no smearing, with no zero-point, thermal or entropy terms and no spin–orbit coupling. They hold for this slab and coverage, and the slab's size wasn't varied for this case."], "values": [{"quantity": "incorporation energy", "definition": "The change in energy as an adatom of Bi and one Ge atom of the top layer swap roles, which is negative where that is favoured. Each adatom is in the lowest place that was found near the site, other than those in which it enters the lattice, which can be lower. No path between the two was calculated.", "eV": {"r²SCAN+rVV10": -0.22, "HSE06-D3(BJ)": -0.22, "rev-vdW-DF2": -0.25, "RPBE": -0.25}, "agreement": "The slab's 3 methods with dispersion agree on the sign, and span 0.03 eV, or 14% of r²SCAN+rVV10's value. RPBE, without dispersion, has the same sign as r²SCAN+rVV10."}], "states": {"about": "All of these are r²SCAN+rVV10's, unless a key names another method. An atom's number is its place in the cell, and a bonded neighbour is any atom within about 1.3 times the sum of the covalent radii, which at a saddle can be a mere contact. Bader's charges are left out where their basins were doubtful, and on a slab with covalent bonds between like atoms, where their signs can mislead. Löwdin's are on another scale, and are too positive by the electrons that their orbitals miss, as their mean shows. Atoms' moments are Hirshfeld's. A slab's gap and edges are those of the whole thin slab at its k-points, surface states and underside included, so they aren't the material's own. Those points omit Γ, so they can overstate even the slab's gap, and serve only to compare states. The dipole is the whole cell's, and is positive where its positive end is on top.", "each": [{"state": "Bi as an adatom", "formula": "BiGe₁₁₂H₃₂", "forms_relaxed_by_dft": 7, "bonded_neighbours_Å": {"Bi145": "Ge16 2.74, Ge12 2.77, Ge28 2.80", "Ge11": "Ge27 2.51, Ge23 2.53, Ge12 2.55"}, "loewdin_charges_e": {"Bi145": 0.25, "Ge11": -0.08, "mean of all atoms": 0.03}, "moments_muB": {"cell": 1.0, "Ge15": 0.52}, "gap_eV": {"r²SCAN+rVV10": 0.54, "HSE06-D3(BJ)": 0.87}, "band_edges_from_the_vacuum_eV": {"r²SCAN+rVV10": {"highest_filled": -4.85, "lowest_empty": -4.31}, "HSE06-D3(BJ)": {"highest_filled": -4.93, "lowest_empty": -4.07}}, "dipole_e_Å": 0.0, "positions_Å": "Ge11 8.53 8.01 15.78; Ge12 11.03 8.07 15.25; Ge16 11.09 11.90 15.28; Ge23 8.08 6.15 14.14; Ge27 8.02 9.86 14.16; Ge28 11.93 9.98 13.81; Bi145 12.56 9.97 16.54"}, {"state": "Bi in the top layer, and the Ge atom that it displaced as an adatom nearby", "formula": "BiGe₁₁₂H₃₂", "forms_relaxed_by_dft": 8, "bonded_neighbours_Å": {"Ge145": "Ge12 2.51, Ge16 2.52, Ge28 2.65", "Bi11": "Ge27 2.74, Ge23 2.75, Ge12 2.80"}, "loewdin_charges_e": {"Ge145": 0.1, "Bi11": 0.21, "mean of all atoms": 0.03}, "moments_muB": {"cell": 1.0, "Ge145": 0.43}, "gap_eV": {"r²SCAN+rVV10": 0.56, "HSE06-D3(BJ)": 0.82}, "band_edges_from_the_vacuum_eV": {"r²SCAN+rVV10": {"highest_filled": -5.05, "lowest_empty": -4.49}, "HSE06-D3(BJ)": {"highest_filled": -5.12, "lowest_empty": -4.3}}, "dipole_e_Å": -0.06, "positions_Å": "Bi11 8.47 8.02 15.82; Ge12 11.23 8.12 15.32; Ge16 11.07 11.92 15.21; Ge23 8.11 5.89 14.12; Ge27 8.04 10.15 14.14; Ge28 11.89 9.99 13.79; Ge145 12.34 10.09 16.40"}]}, "run_times": ["relaxations with the learned potential PET-MAD and D3(BJ), 2 runs (145 atoms): 243 to 409 s each on 8 vCPUs (Intel Xeon).", "a run of our DFT code that needed more memory, 15 runs (145 atoms): 515 to 1,832 s each on 16 vCPUs (AMD EPYC, Intel Xeon).", "r²SCAN+rVV10 relaxation in our DFT code, with the learned potential PET-MAD choosing the steps, 15 runs (145 atoms): 370 to 5,759 s each on 32 vCPUs (AMD EPYC, Intel Xeon).", "r²SCAN+rVV10 single point in our DFT code, with a search for lower electronic states, 15 runs (145 atoms): 314 to 869 s each on 16 vCPUs (AMD EPYC, AMD EPYC 9755, Intel Xeon).", "rev-vdW-DF2 single point in our DFT code, with a search for lower electronic states, 2 runs (145 atoms): 406 to 553 s each on 16 vCPUs (Intel Xeon).", "RPBE single point in our DFT code, with a search for lower electronic states, 2 runs (145 atoms): 214 to 489 s each on 16 vCPUs (AMD EPYC, AMD EPYC 9755).", "HSE06-D3(BJ) single point in our DFT code, with a search for lower electronic states, 2 runs (145 atoms): 37 to 45 s each on one H100."]}